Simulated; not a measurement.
{"property": "local vibrational modes of a defect", "host": "monoclinic ZrO₂", "formula": "ZrO2", "defect": "an interstitial O", "symbol": "O_i", "charge": "0", "space_group_of_the_host": "P2_1/c", "series": ["Local modes of an interstitial atom in monoclinic ZrO₂", "Local modes of O_i in monoclinic ZrO₂, by charge", "Local modes of O_i(0) across hosts"], "method": "Every value is calculated by DFT, and not measured, in the plane-wave PAW program VASP 6.6.1, and is in the meta-GGA r²SCAN unless it's under another method's name. The cell has 72 sites, on the lattice of r²SCAN in our DFT code, with one mean-value k-point, a cutoff of 500 eV and the PAW files O_GW_new and Zr_sv_GW. Each run began with a rough one in PBEsol. The form and spin that it starts from were the lowest at this charge in HSE06, in a search of many sites, shapes and spins in our DFT code, on an earlier build, in which this charge is stable for some Fermi levels. That leaves out states whose carrier spreads into the host's bands. Such a search misses a lower form in about 4% of cases. r²SCAN relaxed that start, and moved the light atom (O#1) by ±0.02 Å along three axes. The other force constants began as the perfect supercell's in r²SCAN, with guessed springs for new bonds. Those that a local mode needs were then calculated, by further moves along it, until at least 95% of it lay along calculated moves. That analysis is by our own code. To compare methods, the screened hybrid HSE06 and the GGAs PBEsol and RPBE were each set to relax the defect in that cell, and to move it there along the highest of those modes, up to three (only the highest of a degenerate set), allowing for a small change in their shape. All keep that one lattice. Each method's own would change its values. There is no dispersion term, spin–orbit coupling, temperature or zero-point expansion of the lattice.", "lab_check": "For modes of heavier atoms, r²SCAN passed a check against 45 measured lines in semiconductors, with none in an oxide. It found no mode for one. Its harmonic values of the rest were 2.0% off on average and 9% at worst, and its changes between defects in one host were 8% off, with the right sign in 269 of the 270 that were over 3%. HSE06 was about 2% off, and PBEsol and RPBE 3 to 4% too low. Over both H and heavier atoms, 45 isotope shifts were 4.6% off. Most of the measured lines were read in abstracts, reviews and tables, and no mode in a gap of the host's bands was among them.", "known_error": "In 95 defects in oxides, nitrides and other crystals with wide gaps, a cell of about twice this size changed local modes by 0.5% on average and 2.6% at most, but for one that relaxed otherwise. A 2×2×2 k-mesh changed those of about 120 defects by 0.2% on average and 3% at most. Harder PAW files at 950 eV changed 115 defects' modes by 0.5% on average and 7% at most. Moving every atom changed three defects' by at most 0.2%. A mode near a band's edge can count as local in one cell and not in another, and one can be missed if it's weakly localised, above all in a gap, or if it lies mostly on a displaced neighbour. Under 1,000 cm⁻¹ HSE06's values, which come from its forces, are now and then rough. ", "definitions": "A local mode here lies outside the perfect crystal's phonon bands (over 1% above their top, or in a gap and 2.5% clear of them), and has at least 30% of its kinetic energy on the light atoms and their neighbours. The defect's other atoms may have modes of their own, which are given apart, and only where they were calculated and lie over 2% above the bands. The point group is that of the atoms within about 3 Å of the defect, to 0.05 Å. Modes that it makes degenerate are given as one, at their mean, since the cell's shape and its k-points can split them, and can lower the point group too. Wavenumbers are harmonic unless they're called anharmonic, and are for each element's commonest isotope. Whether a mode shows in infrared absorption or Raman scattering isn't calculated. A light atom's force constants and own wavenumbers are with every other atom held, along its three principal axes, and aren't lines of a spectrum. Its quartiles are those of the wavenumbers among which its kinetic energy along that axis is shared once all atoms move. Inside the host's bands these are rough, since they rest mostly on the perfect crystal's force constants, and are no sharp lines. A small v is a vacancy.", "notes": ["RPBE has no values, as by our test it relaxed to another structure, or put the unpaired electrons elsewhere."], "structure_in_r²SCAN": {"shape": "One O lies 0.79 Å from a 3-fold site of O, with 1 O at 1.48 Å and 3 Zr at 2.20 to 2.45 Å.", "point_group": "C1", "atoms_Å": {"O#1": "0.000 0.000 0.000", "O#2": "0.657 -1.033 -0.825", "Zr#3": "2.109 0.610 -0.182", "Zr#4": "-0.865 -2.087 0.312", "Zr#5": "-0.405 0.143 -2.416"}, "largest_force_left_eV/Å": 0.01}, "electrons_in_r²SCAN": {"net_spin_μB": 0, "least_gap_within_one_spin_at_the_k_point_eV": 4.26, "energies_of_other_net_spins_above_it_unrelaxed_eV": {"2 μB": 3.87}}, "top_of_the_host's_phonon_bands_in_r²SCAN": "806 cm⁻¹, from the force constants of a perfect cell of 144 sites. Those lack the long-range field of the longest longitudinal optical waves, which may lie higher, or in a gap. Without that field a gap among the optical bands can also close, and a mode in it then isn't listed.", "local_modes": [{"r²SCAN_wavenumber_cm⁻¹": 928, "degeneracy": 1, "lies": "15% above the host's phonon bands", "motion": "It mainly stretches O#2–O#1.", "shares_of_its_kinetic_energy": {"O#2": 0.51, "O#1": 0.49}, "moves_for_a_longest_of_1": {"O#1": "-0.46 0.70 0.52", "O#2": "0.48 -0.68 -0.55"}, "changes_of_bonds_with_those_moves": {"O#1–O#2": 1.98, "O#1–Zr#3": 0.31, "O#1–Zr#4": 0.41, "O#1–Zr#5": 0.4}, "isotopes_in_r²SCAN": [{"change": "¹⁸O in place of ¹⁶O at O#1", "wavenumber_cm⁻¹": 902, "shift_cm⁻¹": -25.4}, {"change": "¹⁸O in place of ¹⁶O at O#2", "wavenumber_cm⁻¹": 901, "shift_cm⁻¹": -26.3}], "by_method_cm⁻¹": {"r²SCAN": 928, "HSE06": 1008, "PBEsol": 925}, "methods'_range_as_%_of_their_mean": 8.7}], "light_atoms_in_r²SCAN": [{"atom": "O#1", "neighbours_Å": {"O#2": 1.476, "Zr#3": 2.203, "Zr#4": 2.281, "Zr#5": 2.454}, "principal_axes": [{"axis": "-0.46 0.73 0.52", "force_constant_eV/Å²": 27.2, "own_wavenumber_cm⁻¹": 680, "quartiles_cm⁻¹": [240, 540, 930]}, {"axis": "0.83 0.56 -0.06", "force_constant_eV/Å²": 9.9, "own_wavenumber_cm⁻¹": 410, "quartiles_cm⁻¹": [360, 390, 410]}, {"axis": "0.33 -0.40 0.85", "force_constant_eV/Å²": 4.71, "own_wavenumber_cm⁻¹": 283, "quartiles_cm⁻¹": [180, 230, 300]}]}], "bonds_by_method_Å": {"O#1–O#2": {"r²SCAN": 1.476, "HSE06": 1.446, "PBEsol": 1.467}}, "host_crystal": {"primitive_cell_Å": ["5.1534 0.0000 -0.0098", "0.0000 5.2249 0.0000", "-0.8617 0.0000 5.2606"], "supercell_matrices": {"72 sites": [[-1, 1, 1], [-1, -1, 1], [1, 0, 2]]}}, "run_times": ["r²SCAN relaxation, force constants and local modes, in VASP, in the small cell (73 atoms): 1,606 s on 16 vCPUs (AMD EPYC).", "HSE06 relaxation and displacements, in VASP, in the small cell (73 atoms): 4,586 s on 32 vCPUs (AMD EPYC).", "PBEsol relaxation and displacements, in VASP, in the small cell (73 atoms): 375 s on 16 vCPUs (AMD EPYC).", "RPBE relaxation and displacements, in VASP, in the small cell (73 atoms): 585 s on 16 vCPUs (Intel Xeon).", "r²SCAN single point at another spin, in VASP, in the small cell (73 atoms): 312 s on 16 vCPUs (AMD EPYC)."]}